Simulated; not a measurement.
{"formula": "Fr3Sb", "space_group": "P6_3/mmc", "property": "orbital make-up of the electronic states", "method": {"name": "r²SCAN+rVV10, with Löwdin's projections of the states", "program": "our DFT code", "known_error": "In our tests on 61 crystals, our DFT code and VASP agreed within 0.05 eV on a centre and 1 point on a share nine times in ten, but another choice of orbitals often changes a share by 10 to 60% of itself, and typically moves a centre by 0.1 eV, or by 0.3 for an early metal's d and 0.7 for a metal's p."}, "notes": ["Our DFT code projects the states on free atoms' orbitals, made orthogonal by Löwdin's method, and our own script averages over energy, so counts and shares are approximate.", "A shell's centre is the mean energy of the middle 80% of its filled states, over all its element's atoms, and its marks are the means around their 10% and 90% points. Its count includes its share of the bonds, so a formally empty shell has one too.", "Energies are from the Fermi level, and states are counted down to −17 eV. A shell may have gaps between its marks, so its centre is a mean and needn't be a level. Weight in a distant band can pull a mark far out, and the centre too.", "Densities of states are of both spins, and are converged to about 5%, except beside narrow peaks and in dips. Those at the Fermi level are averaged over about 0.1 eV, so beside a steep edge they take in its tail.", "The empty d shell of Fr isn't projected on, though those of Ca, Sr and Ba are. So the other atoms' figures take in part of that weight, and can read up to about a fifth higher than they would beside one of those three.", "The rest of the states lies in shells that aren't named, such as most elements' outer s, or in no orbital, as between the atoms. Most metals' empty p shells aren't projected on, so their neighbours' counts and shares take in part of that weight.", "These states are calculated without spin–orbit coupling, which would split Sb 5p.", "The remaining notes are on the crystal's structure and ground state.", "Nearly all the compounds of Fr from which the hull is built are copies of like elements' compounds, so a missing competing phase is likelier than usual."], "caution": "The crystal's structure or ground state is in some doubt; see the notes after the results.", "values": {"filled_shells": {"Sb 5s": {"electrons_per_atom": 1.8, "centre_eV": -7.23, "lower_mark_eV": -8.7, "upper_mark_eV": -7.0}, "Sb 5p": {"electrons_per_atom": 4.7, "centre_eV": -0.46, "lower_mark_eV": -0.9, "upper_mark_eV": -0.1}}, "states_at_the_fermi_level_per_eV_per_atom": null, "mean_states_per_eV_per_atom_in_ranges_from_the_fermi_level": {"−1.5 to 0 eV": 1.0, "−0.3 to 0 eV": 1.41, "0 to 0.3 eV": 0.016, "0 to 1.5 eV": 0.25}, "shares_at_the_fermi_level_percent": {"Sb 5p": 86, "the rest": 14}, "states_at_the_fermi_level_per_eV_per_atom_of_its_element": null}, "structure": {"cell": {"a": 6.667, "c": 11.856}, "sites": [["Fr", "2b", 0, 0, 0.25], ["Fr", "4f", "1/3", "2/3", 0.5824], ["Sb", "2c", "1/3", "2/3", 0.25]], "relaxed_in": "r²SCAN+rVV10", "starting_structure": "a guess, made by putting other elements into another crystal's structure, with its cell estimated from like compounds, by learned potentials and a fit to DFT's volumes"}, "ground_state": {"method": "r²SCAN+rVV10", "program": "our DFT code", "energy_above_hull_meV_per_atom": 12, "magnetic_order": "none"}, "notes_on_the_results": {"notes": ["No value is given for the states at the Fermi level, since the states vary too steeply with energy there for an average to describe them.", "Within 1.5 eV of the Fermi level the density of states, per eV and atom and averaged over about 0.1 eV, is highest (2.11) at −0.40 eV. It stays above half of that from −0.58 to −0.08 eV. Unaveraged, it is under 0.002, as in a gap or a very light band, from about −7.03 to −0.98 eV.", "The remaining notes are on the crystal's structure and ground state.", "The crystal lies 12 meV per atom above another structure of this formula, one built by analogy with a form of Cs₃Sb, in space group Fm-3m.", "The ground state's bands, in r²SCAN+rVV10, touch or overlap only slightly, and that functional can close a real gap."]}, "run_times": {"this_property": ["Our DFT code, r²SCAN+rVV10 single point with density of states (8 atoms, 108 k-points, 864-point k-mesh for the density of states): 40 s on 16 vCPUs (Intel Xeon)."]}}